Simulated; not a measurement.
{"property": "energy of slip along a plane", "host": "Cu", "host_structure": "fcc", "slip": "slip by 1/6[1 1 -2] on (1 1 1)", "condition": "+2% of biaxial strain", "series": ["The slip by 1/6[1 1 -2] on (1 1 1) in fcc Cu, by biaxial strain"], "definition": "It's the generalised stacking-fault energy: the excess over the perfect crystal, for each unit of area, as the crystal above a plane slips on that below. Its highest value is the unstable fault energy, and isn't a dislocation's Peierls barrier. On the straight path the atoms and the cell relax only along the normal. No atom relaxes along the vector, and the plane keeps its smallest cell, so a lower route may exist. The strain lies in the fault's plane, and the crystal is free along the normal.", "method": "r²SCAN, with plane waves and PAW, in a leaning periodic cell of 11 atoms with no vacuum, and one slip plane in its 22 Å. The learned potential PET-MAD mapped 77 shifts, up to 0.5 Å to either side of the straight path, in the unstrained neutral crystal. It found no route over 4% lower, and r²SCAN's top fell by under 2% when it was shaken and freed sideways. The plane waves faded out smoothly about a cutoff of 450 eV, with Gaussian smearing of 0.2 eV, and energies are taken to zero width. It was relaxed on 18×18×2 k-points, and its energy is on 33×33×4. The DFT code's search for lower electronic states ran on each final structure, and included magnetic ones. PBEsol, RPBE and LDA repeated the highest points and the end as single points on r²SCAN's structures, at 360, 360 and 360 eV. The structures were scaled by 0.997 for PBEsol, 1.027 for RPBE and 0.984 for LDA, which brings the pure host to that functional's own volume. There is no spin–orbit coupling, and no vibration or temperature. Neighbours are listed out to 3.08 Å, or to 1.22 times the nearest one's distance if that is more.", "known_errors": "The energy of slip hasn't been checked against measurements. Cells half as long again moved six curves' tops by 0.3% on average. A search on a wider grid, with about four times the points, found no lower unbroken path for any of 20 curves drawn at random. The effect of strain or of carriers hasn't been checked against measurements.", "geometry_r2SCAN": {"vector_in_the_printed_cells_ang": [1.29, 0.744, 0.0], "its_length_ang": 1.489, "gap_between_the_atomic_planes_ang": 2.035}, "straight_path": {"highest_energy_mJ_per_m2": {"r2SCAN": 204, "PBEsol": 211, "RPBE": 168, "LDA": 225}, "agreement": "The methods agree on the sign. They span 57, or 28% of their mean size.", "its_share_of_the_vector": 0.53, "steepest_slope_r2SCAN_GPa": 4.07, "curve_r2SCAN": {"share_of_the_vector": [0.1, 0.2, 0.3, 0.4, 0.5, 0.53, 0.6, 0.7, 0.8, 0.9, 1.0], "energy_mJ_per_m2": [23.9, 78.1, 137, 182, 203, 204, 198, 168, 123, 77.7, 57.0], "restoring_stress_GPa": [2.94, 4.07, 3.64, 2.31, 0.54, -0.01, -1.26, -2.69, -3.3, -2.51, 0.0], "expansion_along_the_normal_ang": [0.0, 0.02, 0.04, 0.05, 0.06, 0.06, 0.05, 0.04, 0.03, 0.02, 0.01], "shortest_distance_across_the_plane_ang": ["Cu–Cu 2.49", "Cu–Cu 2.47", "Cu–Cu 2.46", "Cu–Cu 2.46", "Cu–Cu 2.46", "Cu–Cu 2.46", "Cu–Cu 2.46", "Cu–Cu 2.47", "Cu–Cu 2.48", "Cu–Cu 2.49", "Cu–Cu 2.53"]}, "at_the_highest_point_r2SCAN": {"on_the_coarser_mesh_mJ_per_m2": 219, "nearest_inequivalent_atoms": [{"element": "Cu", "height_ang": -5.12, "neighbours_ang": "6 Cu at 2.521, 6 Cu at 2.579", "bader_charge_e": 0.0}, {"element": "Cu", "height_ang": -3.08, "neighbours_ang": "6 Cu at 2.521, 6 Cu at 2.579", "bader_charge_e": 0.0}, {"element": "Cu", "height_ang": -1.05, "neighbours_ang": "2 Cu at 2.461, 3 Cu at 2.521, 6 Cu at 2.579, 1 Cu at 3.030", "bader_charge_e": 0.0}], "cell_ang": [[2.579, 0.0, 0.0], [1.289, 2.233, 0.0], [-0.606, -0.35, 22.436]], "atoms_ang": ["Cu 1.289 0.744 0.987", "Cu 2.579 1.489 3.021", "Cu 0.000 0.000 5.055", "Cu 1.289 0.744 7.088", "Cu 2.579 1.489 9.123", "Cu 0.683 0.395 11.218", "Cu 1.973 1.139 13.252", "Cu 3.262 1.884 15.286", "Cu 0.683 0.395 17.320", "Cu 1.973 1.139 19.354", "Cu 3.262 1.884 21.388"]}}, "energy_at_the_straight_path's_end_mJ_per_m2": {"r2SCAN": 57.0, "PBEsol": 55.1, "RPBE": 44.7, "LDA": 59.8}, "perfect_crystal_r2SCAN": {"space_group": "Fm-3m (225)", "unstrained_cell_to_which_the_indices_refer": {"a_ang": 3.576, "b_ang": 3.576, "c_ang": 3.576, "alpha": 90.0, "beta": 90.0, "gamma": 90.0}, "bulk_modulus_at_fixed_shape_and_sites_GPa": 162, "stress_xx_yy_zz_GPa_tension_positive": [5.4, 5.4, 0.0], "atoms": [{"element": "Cu", "neighbours_ang": "6 Cu at 2.521, 6 Cu at 2.579", "bader_charge_e": 0.0}]}, "run_times": ["r²SCAN relaxation of the perfect crystal, in the DFT code (1 atoms): 12 s on 8 vCPUs (AMD EPYC).", "a search of paths of slip on the learned potential PET-MAD (6 atoms): 24 s on 16 vCPUs (AMD EPYC).", "r²SCAN single points of the perfect crystal, in the DFT code (11 atoms): 211 s on 8 vCPUs (AMD EPYC).", "r²SCAN relaxations and single points along a slip, in the DFT code, 2 runs (11 atoms): 115 to 958 s each on 16 vCPUs (AMD EPYC).", "r²SCAN relaxations and single points along a slip, in the DFT code, in which at least one calculation stopped for want of memory (11 atoms): 256 s on 16 vCPUs (AMD EPYC).", "PBEsol search for the perfect crystal's volume, in the DFT code (1 atoms): 4 s on 8 vCPUs (AMD EPYC).", "PBEsol single points on r²SCAN's structures, in the DFT code (11 atoms): 102 s on 16 vCPUs (AMD EPYC).", "RPBE search for the perfect crystal's volume, in the DFT code (1 atoms): 6 s on 8 vCPUs (AMD EPYC).", "RPBE single points on r²SCAN's structures, in the DFT code (11 atoms): 130 s on 16 vCPUs (AMD EPYC).", "LDA search for the perfect crystal's volume, in the DFT code (1 atoms): 4 s on 8 vCPUs (AMD EPYC).", "LDA single points on r²SCAN's structures, in the DFT code (11 atoms): 86 s on 16 vCPUs (AMD EPYC)."]}